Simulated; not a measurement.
{"material": "Pnma InSbS₃(001) on Ia-3 La₂O₃(110)", "family": "junctions of semiconductors and insulators", "design": {"substrate": "La2O3 Ia-3", "film": "InSbS3", "fit": 1}, "method": "One abrupt interface between two stoichiometric slabs in vacuum, at 0 K, with the film strained to the substrate. Indices are on the axes of each space group's standard setting. Each crystal was relaxed beforehand in r²SCAN+rVV10 in VASP. The learned potential PET-MAD ranked its faces and endings, and with D3 chose the arrangement, and but for magnetic metals and some other magnets set the film's thinning and inner displacements and each slab's far face, which DFT holds as they are. r²SCAN+rVV10 in our DFT code (PAW, 480 eV, dipole correction) relaxed up to 6 Å on each side of the interface, and the same atoms of each slab alone, for up to three pairs of endings. The values are those of the pair with the highest work of separation less the cost of its two cuts, which is the potential's less what the bare slabs gain in DFT. Band edges are those of the unstrained bulk crystals in HSE06, plus any spin–orbit shift from r²SCAN in VASP, lined up by the atoms' potentials in each slab's middle, and followed to the interface along any field there.", "check_against_measurements": {"summary": "The valence offsets were compared with published measurements on 103 pairs, whatever face was measured, and the conduction offsets on 40, many of them derived from measured gaps. They were 0.91 and 0.93 eV off (root mean square). Half of the valence offsets were within 0.38 eV, but 19 missed by over 1 eV, and the worst by 3.9 eV. Sorted afterwards, those with a face that is said to be made neutral by a partly filled plane, or with a warning of a field, did no better than predicting no change, and those with a gap of over 6 eV were about 1.2 eV off. The work and the dipole are unchecked. About a fifth of the library was added after this comparison: most of its magnets, ordered alloys and semimetals, every crystal of over 24 atoms, and those with Pr, Nd or a noble gas.", "properties": {"valence offset": {"bar": "missed, with a mean error in a change of 0.92 eV, against a bar of 0.35 and 1.76 for predicting no change", "least_change_taken_as_resolved": "0.95 eV"}, "conduction offset": {"bar": "missed, with a mean error in a change of 0.70 eV, against a bar of 0.35 and 1.42 for predicting no change", "least_change_taken_as_resolved": "0.95 eV"}}}, "warnings": ["Only those faces of La₂O₃ that have small cells were tried, so it may have one of lower energy.", "Nothing tests how far the two crystals would react in time, or whether this interface could be grown. Other faces, endings or oxygen contents can give very different values."], "substrate": {"formula": "La2O3", "space_group": "Ia-3", "lattice_lengths_A": [11.335, 11.335, 11.335], "face": "(110)", "cells_in_the_ending": 1, "outer_planes_before_relaxing": "La₃O₄, LaO₂ at 0.4 Å, LaO₃ at 2.0 Å, La₃O₃ at 2.4 Å", "on_the_relaxed_bare_face": "each element's outermost atom lies at a depth of 0.0 Å for La and 0.0 Å for O", "hse06_gap_eV": 4.91, "r2scan_rvv10_gap_without_spin_orbit_coupling_eV": 3.78, "spin_orbit_coupling_included": true, "bare_ionisation_energy_eV": 5.04, "bare_electron_affinity_eV": 0.13}, "film": {"formula": "InSbS3", "space_group": "Pnma", "lattice_lengths_A": [9.315, 3.827, 13.332], "face": "(001)", "cells_in_the_ending": 1, "outer_planes_before_relaxing": "S, Sb at 0.8 Å, S at 1.2 Å, In at 2.2 Å", "on_the_relaxed_bare_face": "each element's outermost atom lies at a depth of 0.0 Å for S, 0.9 Å for Sb and 1.9 Å for In", "note": "The lattice lengths are the unstrained crystal's, and the bare levels the strained film's.", "hse06_gap_eV": 2.15, "r2scan_rvv10_gap_without_spin_orbit_coupling_eV": 1.7, "spin_orbit_coupling_included": true, "bare_ionisation_energy_eV": 6.54, "bare_electron_affinity_eV": 4.38}, "fit": "5 cells of InSbS₃(001) on 2 of La₂O₃(110), with [110] along [1-1-1], in 181.7 Å² and 350 atoms; the film is strained by +4.9% and −2.8% in the plane and −0.1% along its normal", "values": {"valence_offset_eV": 0.38, "conduction_offset_eV": -2.38, "work_of_separation_J_per_m2": 0.53, "shortest_distance_across_A": 1.99, "interface_dipole_eV": 1.87, "alignment": "straddling (type I), with the lower conduction edge in InSbS₃ and the higher valence edge in InSbS₃"}, "standard_errors": {}, "definitions": {"valence_offset_eV": "The film's valence edge less the substrate's.", "conduction_offset_eV": "The film's conduction edge less the substrate's.", "work_of_separation_J_per_m2": "The energy to part the interface into two relaxed slabs, with the film still strained.", "shortest_distance_across_A": "The shortest distance between an atom of the substrate and one of the film.", "interface_dipole_eV": "How far joining raises the film's levels against the substrate's, from where a common vacuum level puts them."}, "search": ["the learned potential PET-MAD, with D3's dispersion, relaxed 32 placings of 2 pairs of endings, and has a work of separation of 0.66 J/m² for this one", "La₂O₃ ends, before relaxing and in one cell of its face, in La₃O₄, LaO₂ at 0.4 Å, LaO₃ at 2.0 Å, La₃O₃ at 2.4 Å", "InSbS₃ ends, before relaxing and in one cell of its face, in S, Sb at 0.8 Å, S at 1.2 Å, In at 2.2 Å"], "other_endings": ["in the same DFT with La₂O₃ ending in LaO₃, La₃O₃ at 0.4 Å, La₃O₄ at 2.2 Å, LaO₂ at 2.5 Å, which ranks 0.09 J/m² behind: valence offset −0.18 eV, conduction offset −2.93 eV, dipole +1.19 eV and work of separation 0.45 J/m², with a bare ionisation energy of 5.17 eV for La₂O₃ and Sb–O nearest across (its joined cell's furthest atom, of O, moved 0.66 Å)"], "bonding": "shortest distance across 1.99 Å (Sb–O, the film's atom first); contacts within 1.17 times their covalent radii and 0.7 Å of both atoms' shortest: Sb–O 1.1 per nm² at 1.99–2.02 Å, S–La 4.4 per nm² at 2.91–3.62 Å, Sb–La 0.6 per nm² at 3.82 Å", "structure": {"cell_A": [[9.816, 0.0, 0.0], [3.272, 18.51, 0.0], [0.0, 0.0, 53.76]], "symbols": "O La O O La La O O La O La O O O La La O O O La O La O O La La O O La O La O O O La La O O O La O La O O La La O O La O La O O O La La O O O La O La O O La La O O La O La O O O La La O O O La O La O O La La O O La O La O O O La La O O O La O La O O La La O O La O La O O O La La O O O La O La O O La La O O La O La O O O La La O O O La O La O O La La O O La O La O O O La La O O O La O La O O La La O O La O La O O O La La O O O La O La O O La La O O La O La O O O La La O O O La S Sb S In S S In S Sb S S Sb S In S S In S Sb S S Sb S In S S In S Sb S S Sb S In S S In S Sb S S Sb S In S S In S Sb S S Sb S In S S In S Sb S S Sb S In S S In S Sb S S Sb S In S S In S Sb S S Sb S In S S In S Sb S S Sb S In S S In S Sb S S Sb S In S S In S Sb S S Sb S In S S In S Sb S S Sb S In S S In S Sb S S Sb S In S S In S Sb S S Sb S In S S In S Sb S", "substrate_atoms": 200, "positions_from_the_learned_potential_A": [[0.89, 4.56, 7.42], [4.71, 0.27, 7.48], [4.1, 2.51, 7.49], [7.11, 6.4, 7.62], [1.66, 2.4, 7.71], [4.95, 6.99, 7.68], [2.65, 7.5, 7.7], [9.16, 2.12, 7.96], [8.45, 4.48, 7.87], [2.57, 0.05, 8.03], [1.82, 5.77, 9.2], [5.63, 8.33, 9.36], [5.63, 0.94, 9.45], [4.32, 5.66, 9.4], [4.75, 3.27, 9.58], [8.02, 7.83, 9.49], [7.13, 3.61, 9.68], [2.26, 3.37, 9.73], [9.27, 5.78, 9.68], [8.03, 1.32, 9.79], [9.03, 9.17, 11.28], [4.72, 7.08, 11.38], [2.24, 6.9, 11.34], [9.28, 2.46, 11.5], [8.2, 4.64, 11.58], [4.9, 0.01, 11.58], [7.09, 6.81, 11.63], [4.31, 2.36, 11.79], [1.83, 2.19, 11.79], [7.34, 0.05, 11.87], [8.37, 7.97, 13.33], [7.1, 3.46, 13.4], [4.31, 5.95, 13.42], [9.27, 5.64, 13.49], [1.82, 6.05, 13.56], [8.37, 1.42, 13.56], [2.23, 3.67, 13.63], [10.71, 8.36, 13.7], [0.9, 0.9, 13.72], [4.72, 3.6, 13.79], [4.17, 9.25, 15.26], [7.99, 4.76, 15.34], [7.33, 7.17, 15.35], [4.06, 2.02, 15.47], [4.91, 6.94, 15.56], [1.64, 2.31, 15.56], [9.03, 2.61, 15.65], [2.49, 6.72, 15.77], [1.82, 9.12, 15.79], [5.65, 4.64, 15.86], [8.37, 1.02, 17.34], [2.38, 3.73, 17.41], [8.92, 5.52, 17.43], [1.04, 0.95, 17.5], [7.99, 7.83, 17.57], [4.72, 3.21, 17.57], [10.37, 8.24, 17.64], [5.5, 7.94, 17.71], [5.99, 1.17, 17.73], [1.45, 5.92, 17.8], [5.76, 4.56, 19.27], [1.45, 2.45, 19.34], [8.77, 2.27, 19.36], [2.72, 7.07, 19.48], [4.91, 0.0, 19.57], [8.18, 4.63, 19.57], [3.82, 2.18, 19.66], [7.59, 6.98, 19.78], [5.09, 6.81, 19.8], [10.6, 4.7, 19.87], [5.11, 3.36, 21.38], [10.34, 8.11, 21.36], [1.04, 1.34, 21.39], [6.01, 1.02, 21.47], [8.37, 1.43, 21.61], [1.83, 6.05, 21.57], [5.52, 8.36, 21.52], [7.48, 3.76, 21.69], [4.16, 5.54, 21.64], [7.98, 8.25, 21.76], [1.05, 4.58, 23.25], [4.74, 0.14, 23.35], [4.09, 2.52, 23.32], [7.31, 6.67, 23.39], [1.66, 2.34, 23.63], [4.87, 6.97, 23.58], [2.48, 7.23, 23.6], [9.05, 2.1, 23.79], [8.4, 4.53, 23.84], [2.38, 0.03, 23.79], [1.92, 5.57, 25.28], [5.71, 8.6, 25.04], [5.7, 0.92, 25.29], [4.31, 5.4, 25.11], [4.76, 3.22, 25.56], [7.91, 7.79, 25.4], [7.08, 3.51, 25.34], [2.35, 3.31, 25.63], [9.5, 6.18, 25.25], [7.87, 1.28, 25.69], [7.43, 13.82, 7.42], [11.26, 9.53, 7.48], [10.64, 11.76, 7.49], [3.84, 15.66, 7.62], [8.21, 11.65, 7.71], [11.49, 16.24, 7.68], [9.2, 16.76, 7.7], [5.88, 11.38, 7.96], [5.18, 13.73, 7.87], [9.11, 9.3, 8.03], [8.36, 15.03, 9.2], [12.17, 17.59, 9.36], [2.36, 10.19, 9.45], [10.87, 14.92, 9.4], [11.3, 12.53, 9.58], [4.75, 17.08, 9.49], [3.86, 12.87, 9.68], [8.81, 12.62, 9.73], [5.99, 15.03, 9.68], [4.76, 10.57, 9.79], [5.76, 18.42, 11.28], [11.27, 16.34, 11.38], [8.78, 16.16, 11.34], [6.01, 11.71, 11.5], [4.93, 13.89, 11.58], [11.44, 9.26, 11.58], [3.82, 16.07, 11.63], [10.86, 11.61, 11.79], [8.37, 11.44, 11.79], [4.07, 9.31, 11.87], [5.09, 17.22, 13.33], [3.82, 12.71, 13.4], [10.86, 15.2, 13.42], [5.99, 14.9, 13.49], [8.37, 15.3, 13.56], [5.09, 10.68, 13.56], [8.77, 12.93, 13.63], [7.44, 17.62, 13.7], [7.44, 10.16, 13.72], [11.27, 12.86, 13.79], [10.71, 18.5, 15.26], [4.72, 14.01, 15.34], [4.06, 16.42, 15.35], [10.6, 11.27, 15.47], [11.45, 16.2, 15.56], [8.18, 11.57, 15.56], [5.76, 11.86, 15.65], [9.03, 15.97, 15.77], [8.37, 18.38, 15.79], [12.19, 13.89, 15.86], [5.09, 10.28, 17.34], [8.92, 12.98, 17.41], [5.65, 14.77, 17.43], [7.59, 10.21, 17.5], [4.72, 17.09, 17.57], [11.27, 12.46, 17.57], [7.1, 17.5, 17.64], [12.05, 17.19, 17.71], [2.72, 10.42, 17.73], [7.99, 15.17, 17.8], [2.49, 13.81, 19.27], [7.99, 11.7, 19.34], [5.5, 11.53, 19.36], [9.26, 16.33, 19.48], [11.45, 9.25, 19.57], [4.91, 13.88, 19.57], [10.37, 11.44, 19.66], [4.31, 16.24, 19.78], [11.64, 16.06, 19.8], [7.33, 13.95, 19.87], [11.64, 12.6, 21.4], [7.07, 17.32, 21.34], [7.61, 10.63, 21.46], [2.72, 10.29, 21.5], [5.09, 10.7, 21.61], [8.37, 15.29, 21.57], [12.03, 17.59, 21.54], [4.2, 13.02, 21.7], [10.68, 14.77, 21.64], [4.7, 17.53, 21.7], [7.63, 13.82, 23.36], [11.29, 9.36, 23.4], [10.58, 11.78, 23.41], [4.0, 15.91, 23.34], [8.19, 11.52, 23.65], [11.4, 16.18, 23.57], [8.99, 16.48, 23.61], [5.8, 11.42, 23.79], [5.12, 13.82, 23.83], [8.9, 9.24, 23.91], [8.36, 14.94, 25.28], [12.2, 17.81, 25.05], [2.54, 10.21, 25.27], [10.69, 14.57, 25.08], [11.37, 12.48, 25.6], [4.62, 17.17, 25.25], [3.73, 12.82, 25.27], [8.69, 12.44, 25.98], [6.17, 15.55, 25.23], [4.7, 10.56, 25.72], [8.39, 16.54, 46.34], [6.36, 17.81, 45.44], [7.35, 1.25, 45.3], [9.94, 17.44, 44.51], [0.94, 0.66, 43.91], [7.61, 18.28, 43.38], [8.42, 1.62, 43.01], [11.02, 17.8, 42.19], [2.13, 1.1, 41.76], [9.85, 2.38, 41.0], [5.6, 0.52, 39.77], [10.94, 17.71, 38.98], [2.25, 1.17, 38.6], [7.48, 18.33, 37.68], [8.54, 1.72, 37.29], [9.76, 17.29, 36.81], [1.0, 0.68, 36.42], [6.23, 17.84, 35.5], [7.36, 1.3, 35.11], [12.7, 18.49, 34.33], [8.46, 16.65, 33.12], [6.38, 17.97, 32.68], [7.19, 1.16, 31.89], [9.8, 17.3, 30.99], [0.94, 0.85, 30.83], [7.45, 18.21, 30.2], [8.44, 1.69, 29.76], [10.96, 17.89, 28.74], [2.17, 1.4, 28.77], [9.89, 2.45, 27.79], [9.7, 12.83, 46.34], [7.67, 14.1, 45.44], [11.93, 16.06, 45.3], [11.25, 13.73, 44.51], [5.52, 15.46, 43.91], [8.91, 14.57, 43.38], [3.18, 16.43, 43.01], [2.52, 14.1, 42.19], [6.71, 15.9, 41.76], [4.61, 17.19, 41.0], [10.18, 15.33, 39.77], [12.25, 14.0, 38.98], [6.83, 15.98, 38.6], [8.79, 14.63, 37.68], [3.3, 16.52, 37.29], [11.07, 13.59, 36.81], [5.58, 15.49, 36.42], [7.54, 14.14, 35.5], [11.94, 16.11, 35.11], [4.2, 14.79, 34.33], [9.76, 12.95, 33.12], [7.68, 14.19, 32.37], [11.86, 16.06, 31.82], [11.19, 13.69, 31.1], [5.37, 15.28, 30.64], [8.86, 14.75, 30.2], [2.97, 16.29, 29.51], [12.27, 13.95, 28.74], [6.79, 16.1, 28.86], [4.71, 17.44, 28.13], [11.0, 9.13, 46.34], [8.98, 10.4, 45.44], [3.42, 12.35, 45.3], [2.74, 10.03, 44.51], [6.83, 11.76, 43.91], [10.22, 10.87, 43.38], [4.49, 12.73, 43.01], [3.83, 10.39, 42.19], [8.02, 12.2, 41.76], [5.92, 13.48, 41.0], [11.49, 11.63, 39.77], [3.74, 10.3, 38.98], [8.14, 12.28, 38.6], [10.1, 10.93, 37.68], [4.61, 12.82, 37.29], [2.56, 9.88, 36.81], [6.89, 11.79, 36.42], [8.85, 10.43, 35.5], [3.44, 12.41, 35.11], [5.5, 11.08, 34.33], [11.07, 9.24, 33.12], [8.84, 10.55, 32.29], [3.37, 12.4, 31.91], [2.69, 10.11, 31.15], [6.85, 11.71, 30.71], [10.22, 10.9, 30.18], [4.69, 12.8, 29.68], [3.83, 10.47, 28.82], [8.18, 12.25, 27.92], [6.02, 13.32, 27.5], [2.5, 5.43, 46.34], [10.29, 6.7, 45.44], [4.73, 8.65, 45.3], [4.05, 6.33, 44.51], [8.14, 8.06, 43.91], [1.72, 7.17, 43.38], [5.8, 9.03, 43.01], [5.14, 6.69, 42.19], [9.33, 8.5, 41.76], [7.23, 9.78, 41.0], [2.98, 7.93, 39.77], [5.05, 6.6, 38.98], [9.45, 8.58, 38.6], [1.59, 7.23, 37.68], [5.92, 9.12, 37.29], [3.87, 6.18, 36.81], [8.2, 8.08, 36.42], [10.16, 6.73, 35.5], [4.75, 8.71, 35.11], [6.81, 7.38, 34.33], [2.57, 5.54, 33.12], [10.3, 6.89, 32.72], [4.61, 8.68, 31.95], [3.94, 6.41, 31.11], [8.05, 8.22, 30.84], [1.49, 7.15, 30.26], [5.89, 9.3, 29.8], [4.92, 6.89, 28.79], [9.5, 8.64, 28.94], [7.37, 9.86, 27.65], [3.81, 1.73, 46.34], [1.78, 3.0, 45.44], [6.04, 4.95, 45.3], [5.36, 2.63, 44.51], [9.44, 4.36, 43.91], [3.02, 3.47, 43.38], [7.11, 5.33, 43.01], [6.44, 2.99, 42.19], [10.63, 4.8, 41.76], [8.54, 6.08, 41.0], [4.29, 4.22, 39.77], [6.36, 2.9, 38.98], [0.94, 4.88, 38.6], [2.9, 3.52, 37.68], [7.23, 5.42, 37.29], [5.18, 2.48, 36.81], [9.51, 4.38, 36.42], [1.65, 3.03, 35.5], [6.06, 5.0, 35.11], [8.12, 3.68, 34.33], [3.87, 1.84, 33.12], [1.6, 3.11, 32.3], [5.95, 4.96, 31.82], [5.28, 2.61, 31.14], [9.32, 4.23, 30.82], [2.93, 3.61, 30.2], [6.68, 5.28, 29.45], [6.24, 2.88, 28.76], [10.55, 4.96, 28.86], [8.49, 6.16, 28.06]], "relaxed_positions_A": [[0.89, 4.56, 7.42], [4.71, 0.27, 7.48], [4.1, 2.51, 7.49], [7.11, 6.4, 7.62], [1.66, 2.4, 7.71], [4.95, 6.99, 7.68], [2.65, 7.5, 7.7], [9.16, 2.12, 7.96], [8.45, 4.48, 7.87], [2.57, 0.05, 8.03], [1.82, 5.77, 9.2], [5.63, 8.33, 9.36], [5.63, 0.94, 9.45], [4.32, 5.66, 9.4], [4.75, 3.27, 9.58], [8.02, 7.83, 9.49], [7.13, 3.61, 9.68], [2.26, 3.37, 9.73], [9.27, 5.78, 9.68], [8.03, 1.32, 9.79], [9.03, 9.17, 11.28], [4.72, 7.08, 11.38], [2.24, 6.9, 11.34], [9.28, 2.46, 11.5], [8.2, 4.64, 11.58], [4.9, 0.01, 11.58], [7.09, 6.81, 11.63], [4.31, 2.36, 11.79], [1.83, 2.19, 11.79], [7.34, 0.05, 11.87], [8.37, 7.97, 13.33], [7.1, 3.46, 13.4], [4.31, 5.95, 13.42], [9.27, 5.64, 13.49], [1.82, 6.05, 13.56], [8.37, 1.42, 13.56], [2.23, 3.67, 13.63], [10.71, 8.36, 13.7], [0.9, 0.9, 13.72], [4.72, 3.6, 13.79], [4.17, 9.25, 15.26], [7.99, 4.76, 15.34], [7.33, 7.17, 15.35], [4.06, 2.02, 15.47], [4.91, 6.94, 15.56], [1.64, 2.31, 15.56], [9.03, 2.61, 15.65], [2.49, 6.72, 15.77], [1.82, 9.12, 15.79], [5.65, 4.64, 15.86], [8.37, 1.02, 17.34], [2.38, 3.73, 17.41], [8.92, 5.52, 17.43], [1.04, 0.95, 17.5], [7.99, 7.83, 17.57], [4.72, 3.21, 17.57], [10.37, 8.24, 17.64], [5.5, 7.94, 17.71], [5.99, 1.17, 17.73], [1.45, 5.92, 17.8], [5.76, 4.56, 19.27], [1.45, 2.45, 19.34], [8.77, 2.27, 19.36], [2.72, 7.07, 19.48], [4.91, 0.0, 19.57], [8.18, 4.63, 19.57], [3.82, 2.18, 19.66], [7.59, 6.98, 19.78], [5.09, 6.81, 19.8], [10.6, 4.7, 19.87], [5.12, 3.36, 21.37], [10.35, 8.12, 21.41], [1.05, 1.31, 21.42], [6.02, 1.01, 21.5], [8.39, 1.45, 21.61], [1.83, 6.05, 21.56], [5.54, 8.36, 21.56], [7.48, 3.76, 21.73], [4.16, 5.54, 21.67], [7.99, 8.24, 21.77], [1.03, 4.62, 23.3], [4.76, 0.17, 23.36], [4.09, 2.52, 23.36], [7.34, 6.7, 23.47], [1.67, 2.37, 23.63], [4.89, 6.95, 23.58], [2.51, 7.26, 23.62], [9.06, 2.12, 23.82], [8.41, 4.54, 23.88], [2.39, 0.04, 23.85], [1.94, 5.6, 25.28], [5.69, 8.58, 25.11], [5.73, 0.93, 25.31], [4.3, 5.39, 25.13], [4.74, 3.21, 25.6], [7.92, 7.82, 25.44], [7.07, 3.5, 25.4], [2.32, 3.32, 25.69], [9.5, 6.18, 25.4], [7.87, 1.33, 25.72], [7.43, 13.82, 7.42], [11.26, 9.53, 7.48], [10.64, 11.76, 7.49], [3.84, 15.66, 7.62], [8.21, 11.65, 7.71], [11.49, 16.24, 7.68], [9.2, 16.76, 7.7], [5.88, 11.38, 7.96], [5.18, 13.73, 7.87], [9.11, 9.3, 8.03], [8.36, 15.03, 9.2], [12.17, 17.59, 9.36], [2.36, 10.19, 9.45], [10.87, 14.92, 9.4], [11.3, 12.53, 9.58], [4.75, 17.08, 9.49], [3.86, 12.87, 9.68], [8.81, 12.62, 9.73], [5.99, 15.03, 9.68], [4.76, 10.57, 9.79], [5.76, 18.42, 11.28], [11.27, 16.34, 11.38], [8.78, 16.16, 11.34], [6.01, 11.71, 11.5], [4.93, 13.89, 11.58], [11.44, 9.26, 11.58], [3.82, 16.07, 11.63], [10.86, 11.61, 11.79], [8.37, 11.44, 11.79], [4.07, 9.31, 11.87], [5.09, 17.22, 13.33], [3.82, 12.71, 13.4], [10.86, 15.2, 13.42], [5.99, 14.9, 13.49], [8.37, 15.3, 13.56], [5.09, 10.68, 13.56], [8.77, 12.93, 13.63], [7.44, 17.62, 13.7], [7.44, 10.16, 13.72], [11.27, 12.86, 13.79], [10.71, 18.5, 15.26], [4.72, 14.01, 15.34], [4.06, 16.42, 15.35], [10.6, 11.27, 15.47], [11.45, 16.2, 15.56], [8.18, 11.57, 15.56], [5.76, 11.86, 15.65], [9.03, 15.97, 15.77], [8.37, 18.38, 15.79], [12.19, 13.89, 15.86], [5.09, 10.28, 17.34], [8.92, 12.98, 17.41], [5.65, 14.77, 17.43], [7.59, 10.21, 17.5], [4.72, 17.09, 17.57], [11.27, 12.46, 17.57], [7.1, 17.5, 17.64], [12.05, 17.19, 17.71], [2.72, 10.42, 17.73], [7.99, 15.17, 17.8], [2.49, 13.81, 19.27], [7.99, 11.7, 19.34], [5.5, 11.53, 19.36], [9.26, 16.33, 19.48], [11.45, 9.25, 19.57], [4.91, 13.88, 19.57], [10.37, 11.44, 19.66], [4.31, 16.24, 19.78], [11.64, 16.06, 19.8], [7.33, 13.95, 19.87], [11.61, 12.59, 21.38], [7.1, 17.31, 21.4], [7.61, 10.64, 21.51], [2.71, 10.3, 21.54], [5.09, 10.66, 21.59], [8.37, 15.3, 21.55], [12.08, 17.54, 21.61], [4.18, 13.02, 21.75], [10.68, 14.77, 21.69], [4.73, 17.53, 21.73], [7.5, 13.91, 23.49], [11.28, 9.35, 23.41], [10.55, 11.81, 23.46], [4.14, 15.92, 23.54], [8.17, 11.52, 23.65], [11.46, 16.19, 23.57], [9.05, 16.48, 23.64], [5.78, 11.39, 23.82], [5.06, 13.7, 23.8], [8.9, 9.29, 23.96], [8.52, 14.97, 25.27], [12.23, 17.82, 25.09], [2.5, 10.2, 25.35], [10.73, 14.59, 25.14], [11.38, 12.42, 25.62], [4.59, 17.28, 25.33], [3.75, 12.77, 25.35], [8.73, 12.47, 26.1], [6.49, 16.01, 26.21], [4.68, 10.51, 25.76], [8.27, 16.54, 46.49], [6.24, 17.81, 45.59], [7.23, 1.26, 45.45], [9.82, 17.44, 44.66], [0.82, 0.67, 44.06], [7.48, 18.28, 43.54], [8.3, 1.63, 43.16], [10.9, 17.81, 42.34], [2.01, 1.11, 41.91], [9.73, 2.39, 41.15], [5.48, 0.53, 39.92], [10.82, 17.71, 39.14], [2.13, 1.18, 38.75], [7.36, 18.34, 37.83], [8.41, 1.73, 37.44], [9.64, 17.3, 36.96], [0.88, 0.69, 36.57], [6.11, 17.85, 35.66], [7.24, 1.31, 35.26], [12.58, 18.5, 34.48], [8.33, 16.66, 33.28], [6.36, 17.95, 32.68], [7.14, 1.14, 32.06], [9.71, 17.25, 31.2], [0.81, 0.83, 30.95], [7.39, 18.44, 30.39], [8.3, 1.62, 29.86], [10.86, 17.8, 28.93], [2.2, 1.3, 28.98], [9.78, 2.4, 27.91], [9.57, 12.84, 46.49], [7.55, 14.11, 45.59], [11.81, 16.06, 45.45], [11.13, 13.74, 44.66], [5.4, 15.47, 44.06], [8.79, 14.58, 43.54], [3.06, 16.44, 43.16], [2.4, 14.1, 42.34], [6.59, 15.91, 41.91], [4.49, 17.19, 41.15], [10.06, 15.34, 39.92], [12.13, 14.01, 39.14], [6.71, 15.99, 38.75], [8.67, 14.64, 37.83], [3.18, 16.53, 37.44], [10.95, 13.59, 36.96], [5.46, 15.5, 36.57], [7.42, 14.15, 35.66], [11.82, 16.12, 35.26], [4.07, 14.79, 34.48], [9.64, 12.95, 33.28], [7.38, 14.07, 32.09], [11.8, 16.01, 32.03], [11.04, 13.67, 31.24], [5.34, 15.2, 30.6], [8.9, 14.76, 30.25], [2.9, 16.21, 29.71], [12.18, 13.89, 28.87], [6.58, 15.85, 28.22], [4.54, 17.4, 28.24], [10.88, 9.14, 46.49], [8.86, 10.41, 45.59], [3.3, 12.36, 45.45], [2.62, 10.04, 44.66], [6.71, 11.77, 44.06], [10.1, 10.88, 43.54], [4.37, 12.74, 43.16], [3.71, 10.4, 42.34], [7.9, 12.21, 41.91], [5.8, 13.49, 41.15], [11.37, 11.64, 39.92], [3.62, 10.31, 39.14], [8.02, 12.29, 38.75], [9.98, 10.94, 37.83], [4.49, 12.83, 37.44], [2.44, 9.89, 36.96], [6.77, 11.8, 36.57], [8.73, 10.44, 35.66], [3.32, 12.42, 35.26], [5.38, 11.09, 34.48], [10.95, 9.25, 33.28], [8.81, 10.67, 32.52], [3.21, 12.32, 32.07], [2.57, 10.02, 31.25], [6.83, 11.87, 30.88], [10.11, 10.83, 30.31], [4.55, 12.81, 29.89], [3.81, 10.46, 28.96], [8.17, 12.24, 28.0], [5.95, 13.35, 27.62], [2.38, 5.44, 46.49], [10.17, 6.71, 45.59], [4.61, 8.66, 45.45], [3.93, 6.34, 44.66], [8.02, 8.07, 44.06], [1.6, 7.18, 43.54], [5.68, 9.04, 43.16], [5.01, 6.7, 42.34], [9.21, 8.51, 41.91], [7.11, 9.79, 41.15], [2.86, 7.94, 39.92], [4.93, 6.61, 39.14], [9.33, 8.59, 38.75], [1.47, 7.24, 37.83], [5.8, 9.13, 37.44], [3.75, 6.19, 36.96], [8.08, 8.09, 36.57], [10.04, 6.74, 35.66], [4.63, 8.71, 35.26], [6.69, 7.39, 34.48], [2.44, 5.55, 33.28], [10.21, 6.91, 32.72], [4.52, 8.64, 32.06], [3.87, 6.31, 31.31], [7.83, 8.17, 30.9], [1.4, 7.23, 30.39], [5.68, 8.97, 29.74], [4.78, 6.68, 28.96], [9.38, 8.56, 29.1], [7.22, 9.91, 27.74], [3.69, 1.74, 46.49], [1.66, 3.01, 45.59], [5.92, 4.96, 45.45], [5.24, 2.64, 44.66], [9.32, 4.37, 44.06], [2.9, 3.48, 43.54], [6.99, 5.33, 43.16], [6.32, 3.0, 42.34], [10.51, 4.81, 41.91], [8.42, 6.09, 41.15], [4.17, 4.23, 39.92], [6.24, 2.91, 39.14], [0.82, 4.88, 38.75], [2.78, 3.53, 37.83], [7.11, 5.43, 37.44], [5.06, 2.49, 36.96], [9.39, 4.39, 36.57], [1.53, 3.04, 35.66], [5.93, 5.01, 35.26], [8.0, 3.69, 34.48], [3.75, 1.85, 33.28], [1.54, 3.03, 32.42], [5.78, 4.8, 32.02], [5.12, 2.38, 31.18], [9.17, 4.23, 30.81], [2.8, 3.58, 30.33], [6.72, 5.16, 29.72], [6.15, 2.83, 28.87], [10.29, 4.78, 28.72], [8.26, 6.08, 28.05]], "largest_force_eV_per_A": 0.046}, "run_times": ["structure search with the learned potential PET-MAD and D3 (350 atoms): 1,645 s on 16 vCPUs (AMD EPYC).", "r²SCAN+rVV10 potentials and edges of a bulk crystal in our DFT code, 2 runs (20 to 40 atoms): 7 to 14 s each on 16 vCPUs (AMD EPYC, Intel Xeon).", "HSE06 band edges of a bulk crystal in our DFT code (40 atoms): 18 s on 60 vCPUs (AMD EPYC).", "HSE06 band edges of a bulk crystal in our DFT code (20 atoms): 15 s on 16 vCPUs (AMD EPYC).", "r²SCAN+rVV10 relaxation of a slab in our DFT code, 3 runs (350 atoms): 2,157 to 4,355 s each on 60 vCPUs (Intel Xeon).", "r²SCAN+rVV10 single point of a slab in our DFT code, 2 runs (350 atoms): 402 to 845 s each on 60 vCPUs (AMD EPYC, Intel Xeon).", "r²SCAN+rVV10 relaxation of a slab in our DFT code, 3 runs (150 to 200 atoms): 488 to 854 s each on 16 vCPUs (AMD EPYC, Intel Xeon).", "r²SCAN+rVV10 single point of a slab in our DFT code, 3 runs (150 to 200 atoms): 109 to 261 s each on 16 vCPUs (AMD EPYC, Intel Xeon)."]}